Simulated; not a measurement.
{"reaction": "Rh(CH2CHCH2)3 + AlI3 → Rh(CH2CHCH2)2I + Al(CH2CHCH2)I2", "what": "Exchange of ligands in the gas: CH2CHCH2 on Rh changes places with I on the Al of AlI3.", "abbreviations": {"CH2CHCH2": "allyl"}, "about": "One reaction of two uncharged molecules in the gas. The first is a precursor for atomic layer or chemical vapour deposition, a fragment of one or the product of its earlier exchanges, and the other a co-reactant, etchant, by-product or radical that it may meet. Such reactions run where doses overlap, and are only analogues of those on a surface. The reaction was listed by rule, so the same pair may react faster in another way, and its molecules may never have been made. Each is taken as a monomer, though some, such as BH3 and many of Al's, dimerise. Formulas show which atoms are joined, and no multiple bonds.", "method": {"program": "PySCF 2.15.1, in Gaussian basis sets with density fitting. Elements beyond Kr have scalar-relativistic core potentials, and lighter ones no relativity.", "search": "The learned potential OrbMol-v2 searched each molecule's shapes, conformers and spins. It sought the path from random guesses with the bonds half made, and by drawing the free molecules together, and followed each saddle down on both sides. Isomers of one complex are taken to interconvert freely.", "structures": "The lowest few forms of each molecule and the lowest path's saddles were relaxed in ωB97X-D3(BJ), in def2-TZVP with def2-SVP on C and H. So were that path's intermediates, and the reactants' complex and the deepest one where the potential binds them by over 34 kJ/mol, in one whole spin. That functional also gave the harmonic vibrations (by finite differences), the dipoles, the Mayer bond orders and the Hirshfeld charges, whose free atoms are spherical, spin-restricted Hartree–Fock ones.", "energies": "Single points on those structures in def2-TZVPD, with no counterpoise correction. ωB97M-V is the main method, and each molecule has the spin that is lowest in it. Open shells are unrestricted, and so is a singlet saddle, pair's complex or molecule with a partly filled d shell, where ωB97X-D3(BJ) finds that lower. Those states were tested for stability only in that functional, from which the others start. The d⁰ molecules of Cr, Ru and Os were tested too, unless a doubt says otherwise, but are taken as open shells only where all four functionals prefer that by 8 kJ/mol or more, since exact exchange favours it. Other singlet molecules are restricted and untested. r²SCAN has no exact exchange, and usually puts barriers too low. Spin–orbit coupling is left out, but for the levels of free O, OH and halogen atoms, which are from separate first-order PBE0 runs in our DFT code.", "thermal_terms": "Ideal gases at 1 bar, of rigid rotors with unscaled harmonic vibrations, each in one conformer. The entropy of modes under about 100 cm⁻¹ is damped by Grimme's formula. All the methods share these terms.", "rates": "Transition-state theory from the free reactants over each saddle, with Eckart's tunnelling. That is in series with their meeting, as hard spheres 5 Å across, and with the products' parting, by detailed balance with such a meeting (or for a single product, with its falling apart at kT/h). They're forward rates, in the limit of high pressure, with any complex in a steady state. An error of 10 kJ/mol changes one eightfold at 300 °C. The shared entropies' error can be tenfold too, and isn't in the spread."}, "known_errors": ["Against measurements on small molecules, ωB97M-V missed three of our five marks. Its reaction enthalpies are off by 7 kJ/mol on average (8%) in 27 cases with no transition metal, which passed, and by 20 (24%) in 14 with one, which missed. Its 16 rates of abstraction are off threefold on average, which passed. Its 12 other rates are off twentyfold, and their changes between like cases by 106%, which missed. The worst are its only two of transition metals: Ti(NMe2)4 with NH3 is ten million times too slow, for no known reason, and Fe(CO)4 with H2, which changes spin, 20,000 times too fast. Its 20 activation energies are off by 7 kJ/mol (42%), which missed. In that order CCSD(T), which lacks that Ti case, is off by 6%, 16%, elevenfold, eightfold and 21%. Four more cases have no calculated rate. Nearly all the rates are of silanes and germanes, and none is of Mo, W, Ru, Rh or Ir, nor of an exchange between centres, a silylation, an addition to an oxo or a transfer of O.", "In 47 random cases with a rate, most of them small, a separate search from other random starts gave one over ten times higher in 1 (2%), by 300,000 times, and over ten times lower in 2.", "DFT refines only the potential's lowest saddle for a stage, unless that fails. "], "molecules": {"Rh(CH2CHCH2)3": {"spin": "singlet", "reacting_bonds": ["Rh–C 2.13 Å, order 0.49; summed over that group's 3 donor atoms, 1.77"], "charges_e": ["Rh +0.39"], "dipole_D": 0.42, "symmetry_number": 1}, "AlI3": {"spin": "singlet", "reacting_bonds": ["Al–I 2.43 Å, order 1.29"], "charges_e": ["Al +0.35"], "dipole_D": 0.01, "symmetry_number": 6}, "Rh(CH2CHCH2)2I": {"spin": "singlet", "reacting_bonds": ["Rh–I 2.64 Å, order 0.83"], "charges_e": ["Rh +0.30"], "dipole_D": 6.06, "symmetry_number": 2}, "Al(CH2CHCH2)I2": {"spin": "singlet", "reacting_bonds": ["Al–C 1.95 Å, order 1.01; summed over that group's 3 donor atoms, 1.57"], "charges_e": ["Al +0.38"], "dipole_D": 2.65, "symmetry_number": 1}}, "reaction_enthalpy_at_298_K_kJ_mol": {"ωB97M-V": 39.6, "PW6B95-D3(BJ)": 36.5, "PBE0-D3(BJ)": 39.5, "r²SCAN-D4": 47.6, "range": "11.1 kJ/mol, 27% of their mean size", "signs": "agree"}, "of_which_zero_point_kJ_mol": -3.2, "reaction_entropy_at_298_K_J_mol_K": 37.6, "ωB97M-V_reaction_free_energy_at_1_bar_kJ_mol": {"100 °C": 26.0, "200 °C": 23.0, "300 °C": 20.1, "400 °C": 17.3}, "paths": [{"whole_spin": "singlet", "tries": 116, "path": "The lowest found. A lower one may exist.", "stages": [{"imaginary_mode_cm-1": "46i", "enthalpy_over_the_free_reactants_at_298_K_kJ_mol": {"ωB97M-V": -47.0, "PW6B95-D3(BJ)": -52.3, "PBE0-D3(BJ)": -47.2, "r²SCAN-D4": -31.6, "range": "20.7 kJ/mol, 46% of their mean size", "signs": "agree"}, "of_which_zero_point_kJ_mol": 5.0, "entropy_at_298_K_J_mol_K": -201.0, "parting": ["Rh–C 2.27 Å, order 0.42; summed over that group's 3 donor atoms, 1.01", "Al–I 2.52 Å, order 1.00"], "forming": ["Rh–I 3.93 Å, order 0.05", "Al–C 2.06 Å, order 0.79"], "charge_on_the_first_reactants_atoms_e": 0.42, "structure_Å": "Rh 0.00 0.00 0.00; C 0.04 0.85 1.90; H 0.82 0.36 2.48; H 0.06 1.94 1.95; C -1.23 0.20 1.74; H -2.15 0.77 1.55; C -1.21 -1.17 1.52; H -2.12 -1.67 1.16; H -0.46 -1.80 2.00; C 0.12 -2.51 -1.08; H -0.25 -3.17 -0.28; H 0.41 -3.15 -1.95; C 1.30 -1.72 -0.70; H 1.90 -1.34 -1.54; C 1.73 -1.44 0.57; H 2.66 -0.88 0.71; H 1.38 -2.01 1.43; C -1.12 1.61 -0.88; H -1.85 2.18 -0.30; H -1.51 1.13 -1.78; C 0.25 1.99 -0.83; H 0.58 2.74 -0.11; C 1.18 1.13 -1.43; H 0.92 0.64 -2.38; H 2.25 1.27 -1.23; Al -1.55 -2.05 -2.19; I -0.77 -0.73 -4.19; I -3.61 -0.97 -1.21; I -2.26 -4.35 -2.87"}, {"no_barrier": "On the potential the free products can fall together into an intermediate with both the old and the new bonds with no barrier. ωB97X-D3(BJ) single points at 19 places on that approach, from +8 to -177 kJ/mol over those molecules in their lowest spins, show none over 4 kJ/mol, though one between two of them wouldn't show, and that functional and basis tend to bind more than ωB97M-V does."}], "lowest_complexes_found": [{"what": "the products' complex", "enthalpy_over_the_free_reactants_at_298_K_kJ_mol": {"ωB97M-V": -112.1, "PW6B95-D3(BJ)": -115.8, "PBE0-D3(BJ)": -111.4, "r²SCAN-D4": -83.7, "range": "32.1 kJ/mol, 30% of their mean size", "signs": "agree"}, "entropy_at_298_K_J_mol_K": -165.7, "parting": ["Rh–C 5.18 Å, order 0.00", "Al–I 2.58 Å, order 0.72"], "forming": ["Rh–I 2.74 Å, order 0.54", "Al–C 1.95 Å, order 1.04; summed over that group's 3 donor atoms, 1.17"], "other_bonds_between_the_two": ["Rh–I 2.74 Å, order 0.54"], "charge_on_the_first_reactants_atoms_e": 0.09}, {"what": "an intermediate with both the old and the new bonds", "enthalpy_over_the_free_reactants_at_298_K_kJ_mol": {"ωB97M-V": -105.3, "PW6B95-D3(BJ)": -103.0, "PBE0-D3(BJ)": -102.2, "r²SCAN-D4": -82.1, "range": "23.2 kJ/mol, 24% of their mean size", "signs": "agree"}, "entropy_at_298_K_J_mol_K": -188.0, "parting": ["Rh–C 2.35 Å, order 0.45; summed over that group's 3 donor atoms, 0.73", "Al–I 2.59 Å, order 0.72"], "forming": ["Rh–I 2.68 Å, order 0.61", "Al–C 1.98 Å, order 0.98; summed over that group's 3 donor atoms, 1.02"], "charge_on_the_first_reactants_atoms_e": 0.26}, {"what": "the reactants' complex", "enthalpy_over_the_free_reactants_at_298_K_kJ_mol": {"ωB97M-V": -72.0, "PW6B95-D3(BJ)": -72.8, "PBE0-D3(BJ)": -78.8, "r²SCAN-D4": -72.6, "range": "6.8 kJ/mol, 9% of their mean size", "signs": "agree"}, "entropy_at_298_K_J_mol_K": -174.6, "parting": ["Rh–C 2.16 Å, order 0.50; summed over that group's 3 donor atoms, 1.30", "Al–I 2.50 Å, order 1.05"], "forming": ["Rh–I 4.98 Å, order 0.00", "Al–C 2.06 Å, order 0.69; summed over that group's 3 donor atoms, 0.74"], "charge_on_the_first_reactants_atoms_e": 0.43}]}], "rates": {"°C": [100, 200, 300, 400], "log10_rate_constant_cm3_per_molecule_and_s": {"ωB97M-V": [-13.4, -12.4, -12.7, -13.3], "PW6B95-D3(BJ)": [-13.0, -12.0, -12.2, -12.8], "PBE0-D3(BJ)": [-13.4, -12.4, -12.7, -13.2], "r²SCAN-D4": [-14.5, -13.7, -14.1, -14.5], "range": [1.5, 1.7, 1.9, 1.7]}, "ωB97M-V_log10_chance_per_collision": [-3.7, -2.7, -3.0, -3.6], "ωB97M-V_limited_at_300_°C_by": "a saddle", "ωB97M-V_tunnelling_factor_at_the_highest_saddle": [1.0, 1.0, 1.0, 1.0]}, "doubts": ["Some of these results are doubtful; see the notes after them."], "notes_on_the_results": {"doubts": ["Its highest saddle lies below the free reactants in electronic energy, where transition-state theory overstates the rate. No barrier was sought on the way into the complex before it."]}, "run_times": ["search over shapes, conformers and spins, with the learned potential OrbMol-v2 (25 atoms): 241 s on 16 vCPUs (AMD EPYC).", "ωB97X-D3(BJ) relaxations and vibrations, and single points in four functionals, in PySCF, 4 runs (4 to 25 atoms): 127 to 2,402 s each on 8 vCPUs (AMD EPYC).", "search over shapes, conformers and spins, with the learned potential OrbMol-v2, 3 runs (4 to 18 atoms): 13 to 97 s each on 4 vCPUs (AMD EPYC, Intel Xeon).", "search for a reaction's path, with the learned potential OrbMol-v2 (29 atoms): 819 s on 16 vCPUs (Intel Xeon).", "ωB97X-D3(BJ) saddle search and vibrations, and single points in four functionals, in PySCF (29 atoms): 6,225 s on 16 vCPUs (AMD EPYC).", "ωB97X-D3(BJ) single points along a path, in PySCF (29 atoms): 2,857 s on 16 vCPUs (AMD EPYC).", "ωB97X-D3(BJ) relaxation of a complex, its vibrations, and single points in four functionals, in PySCF, 3 runs (29 atoms): 8,729 to 11,785 s each on 16 vCPUs (AMD EPYC, Intel Xeon)."]}